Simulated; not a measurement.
{"formula": "Mg2VIr3", "space_group": "Cmmm", "property": "Bader charges", "method": {"name": "r²SCAN, with Bader's analysis of the density", "program": "our DFT code", "known_error": "In our tests on over 100 crystals, our DFT code's and VASP's mean charges of an element differed by 0.01 e in the median, and by about 0.3 e at most, in perchlorates, where our DFT code's match a calculation with all the electrons."}, "notes": ["Sites are numbered by element in the order of the structure's list, and are given only where an element's atoms differ by 0.05 e or more.", "A Bader charge is not an oxidation state: in a salt it's usually smaller, and in an alloy it also counts how the atoms share the space.", "Our own script averages the atoms' charges, and gives any maximum of the density on a bond between two like atoms of a non-metal or metalloid to those atoms.", "Electrons between the atoms, as in an electride, count as an atom's unless the density has a maximum there.", "The values leave out spin–orbit coupling."], "structure": {"cell": {"a": 4.311, "b": 12.937, "c": 6.158}, "sites": [["Mg", "2a", 0, 0, 0], ["Mg", "2d", 0, 0, 0.5], ["Mg", "4i", 0, 0.3333, 0], ["V", "4j", 0, 0.3388, 0.5], ["Ir", "4l", 0, 0.5, 0.2595], ["Ir", "8n", 0, 0.1709, 0.2671]], "relaxed_in": "r²SCAN", "starting_structure": "a guess, made by putting other elements into another crystal's structure, and relaxing or resizing it with learned potentials"}, "values": {"mean_charges_e": {"Mg": 1.62, "V": 1.4, "Ir": -1.54}, "charges_of_unlike_sites_e": {"Ir1": -1.66, "Ir2": -1.49}, "mean_basin_volumes_Å3": {"Mg": 4.7, "V": 8.5, "Ir": 22.6}}, "ground_state": {"method": "r²SCAN", "program": "our DFT code", "energy_above_hull_meV_per_atom": 0, "magnetic_order": "none"}, "run_times": {"this_property": ["Our DFT code, r²SCAN single point with Bader charges (12 atoms, 540 k-points): 13 s on 16 vCPUs (AMD EPYC)."]}}